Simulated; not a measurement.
{"material": "Pa-3 MgTe₂(110) on C2/m As₂Te₃(001)", "family": "junctions of semiconductors and insulators", "design": {"substrate": "As2Te3", "film": "MgTe2", "fit": 1}, "method": "One abrupt interface between two stoichiometric slabs in vacuum, at 0 K, with the film strained to the substrate. Indices are on the axes of each space group's standard setting. Each crystal was relaxed beforehand in r²SCAN+rVV10 in VASP. The learned potential PET-MAD ranked its faces and endings, and with D3 chose the arrangement, and but for magnetic metals and some other magnets set the film's thinning and inner displacements and each slab's far face, which DFT holds as they are. r²SCAN+rVV10 in our DFT code (PAW, 480 eV, dipole correction) relaxed up to 6 Å on each side of the interface, and the same atoms of each slab alone, for up to three pairs of endings. The values are those of the pair with the highest work of separation less the cost of its two cuts, which is the potential's less what the bare slabs gain in DFT. Band edges are those of the unstrained bulk crystals in HSE06, plus any spin–orbit shift from r²SCAN in VASP, lined up by the atoms' potentials in each slab's middle, and followed to the interface along any field there.", "check_against_measurements": {"summary": "The valence offsets were compared with published measurements on 103 pairs, whatever face was measured, and the conduction offsets on 40, many of them derived from measured gaps. They were 0.91 and 0.93 eV off (root mean square). Half of the valence offsets were within 0.38 eV, but 19 missed by over 1 eV, and the worst by 3.9 eV. Sorted afterwards, those with a face that is said to be made neutral by a partly filled plane, or with a warning of a field, did no better than predicting no change, and those with a gap of over 6 eV were about 1.2 eV off. The work and the dipole are unchecked. About a fifth of the library was added after this comparison: most of its magnets, ordered alloys and semimetals, every crystal of over 24 atoms, and those with Pr, Nd or a noble gas.", "properties": {"valence offset": {"bar": "missed, with a mean error in a change of 0.92 eV, against a bar of 0.35 and 1.76 for predicting no change", "least_change_taken_as_resolved": "0.95 eV"}, "conduction offset": {"bar": "missed, with a mean error in a change of 0.70 eV, against a bar of 0.35 and 1.42 for predicting no change", "least_change_taken_as_resolved": "0.95 eV"}}}, "known_limit": "Our DFT code often warns that a k-mesh, which is shifted off Γ, lacks the crystal's symmetry. For 107 bulk crystals with that warning, the HSE06 gaps were within 0.1 eV of VASP's. Its effect on the slabs is untested.", "warnings": ["Spin–orbit coupling may close or invert As₂Te₃'s gap, which these edges don't allow for, so they may be out by a few tenths of an eV.", "Nothing tests how far the two crystals would react in time, or whether this interface could be grown. Other faces, endings or oxygen contents can give very different values."], "caution": "Some of these results are doubtful; see the notes after them.", "substrate": {"formula": "As2Te3", "space_group": "C2/m", "lattice_lengths_A": [14.653, 4.022, 10.022], "face": "(001)", "cells_in_the_ending": 1, "outer_planes_before_relaxing": "As, Te at 1.0 Å, Te at 1.5 Å, As at 3.0 Å", "on_the_relaxed_bare_face": "each element's outermost atom lies at a depth of 0.0 Å for As and 0.8 Å for Te", "hse06_gap_eV": 0.67, "r2scan_rvv10_gap_without_spin_orbit_coupling_eV": 0.57, "spin_orbit_coupling_included": true, "bare_ionisation_energy_eV": 4.89, "bare_electron_affinity_eV": 4.23}, "film": {"formula": "MgTe2", "space_group": "Pa-3", "lattice_lengths_A": [7.043, 7.043, 7.043], "face": "(110)", "cells_in_the_ending": 1, "outer_planes_before_relaxing": "Te, Mg₂Te₂ at 1.1 Å, Te₂ at 2.4 Å (the cut goes through a plane of Te₂, and leaves it partly filled, with Te)", "on_the_relaxed_bare_face": "each element's outermost atom lies at a depth of 0.0 Å for Te and 1.5 Å for Mg", "note": "The lattice lengths are the unstrained crystal's, and the bare levels the strained film's.", "hse06_gap_eV": 1.74, "r2scan_rvv10_gap_without_spin_orbit_coupling_eV": 1.33, "spin_orbit_coupling_included": true, "bare_ionisation_energy_eV": 5.47, "bare_electron_affinity_eV": 3.73}, "fit": "2 cells of MgTe₂(110) on 5 of As₂Te₃(001), with [1-1-1] along [1-50], in 147.3 Å² and 258 atoms; the film is strained by +4.0% and +0.9% in the plane and −1.4% along its normal", "values": {"valence_offset_eV": -0.22, "conduction_offset_eV": 0.85, "work_of_separation_J_per_m2": 0.35, "shortest_distance_across_A": 2.83, "interface_dipole_eV": 0.36, "alignment": "straddling (type I), with the lower conduction edge in As₂Te₃ and the higher valence edge in As₂Te₃"}, "standard_errors": {}, "definitions": {"valence_offset_eV": "The film's valence edge less the substrate's.", "conduction_offset_eV": "The film's conduction edge less the substrate's.", "work_of_separation_J_per_m2": "The energy to part the interface into two relaxed slabs, with the film still strained.", "shortest_distance_across_A": "The shortest distance between an atom of the substrate and one of the film.", "interface_dipole_eV": "How far joining raises the film's levels against the substrate's, from where a common vacuum level puts them."}, "search": ["the learned potential PET-MAD, with D3's dispersion, relaxed 32 placings, and has a work of separation of 0.39 J/m² for this one", "As₂Te₃ ends, before relaxing and in one cell of its face, in As, Te at 1.0 Å, Te at 1.5 Å, As at 3.0 Å", "MgTe₂ ends, before relaxing and in one cell of its face, in Te, Mg₂Te₂ at 1.1 Å, Te₂ at 2.4 Å (the cut goes through a plane of Te₂, and leaves it partly filled, with Te)"], "other_endings": [], "bonding": "shortest distance across 2.83 Å (Mg–As, the film's atom first); contacts within 1.17 times their covalent radii and 0.7 Å of both atoms' shortest: Mg–As 1.4 per nm² at 2.83–2.88 Å", "structure": {"cell_A": [[-10.054, -7.327, 0.0], [10.054, -7.327, 0.0], [0.0, 0.0, 67.2]], "symbols": "As Te Te As Te Te As Te Te As As Te Te As Te Te As Te Te As As Te Te As Te Te As Te Te As As Te Te As Te Te As Te Te As As Te Te As Te Te As Te Te As As Te Te As Te Te As Te Te As As Te Te As Te Te As Te Te As As Te Te As Te Te As Te Te As As Te Te As Te Te As Te Te As As Te Te As Te Te As Te Te As As Te Te As Te Te As Te Te As As Te Te As Te Te As Te Te As As Te Te As Te Te As Te Te As As Te Te As Te Te As Te Te As As Te Te As Te Te As Te Te As Te Mg Mg Te Te Te Te Mg Mg Te Te Te Te Mg Mg Te Te Te Te Mg Mg Te Te Te Te Mg Mg Te Te Te Te Mg Mg Te Te Te Te Mg Mg Te Te Te Te Mg Mg Te Te Te Te Mg Mg Te Te Te Te Mg Mg Te Te Te Te Mg Mg Te Te Te Te Mg Mg Te Te Te Te Mg Mg Te Te Te Te Mg Mg Te Te Te Te Mg Mg Te Te Te Te Mg Mg Te Te Te Te Mg Mg Te Te Te Te Mg Mg Te Te Te", "substrate_atoms": 150, "positions_from_the_learned_potential_A": [[6.05, -7.68, 7.68], [-6.03, -5.22, 8.53], [4.04, -8.75, 9.12], [-4.03, -6.03, 10.5], [-4.02, -3.52, 11.59], [-6.03, -7.03, 12.25], [-6.03, -4.5, 13.35], [4.02, -9.21, 14.81], [-4.02, -5.41, 15.28], [-4.02, -2.97, 16.3], [-6.03, -6.78, 17.56], [4.02, -11.68, 18.58], [4.02, -7.87, 19.06], [-4.02, -5.25, 20.52], [6.03, -10.05, 21.6], [-6.03, -6.23, 22.25], [4.02, -11.02, 23.34], [4.02, -8.4, 24.8], [-4.02, -4.6, 25.27], [6.03, -9.49, 26.29], [-6.03, -5.97, 27.55], [4.02, -10.87, 28.57], [-4.02, -7.06, 29.05], [-4.02, -4.44, 30.51], [5.98, -9.24, 31.6], [-6.03, -5.48, 32.24], [4.0, -10.3, 33.35], [3.93, -7.61, 34.76], [-4.06, -3.81, 35.25], [5.84, -8.74, 36.22], [0.01, -0.35, 7.68], [-2.01, -5.22, 8.53], [8.06, -8.75, 9.12], [-0.0, -6.03, 10.5], [0.0, -3.52, 11.59], [-2.01, -7.03, 12.25], [-2.01, -4.5, 13.35], [-2.01, -1.88, 14.81], [0.0, -5.41, 15.28], [0.0, -2.97, 16.3], [-2.01, -6.78, 17.56], [-2.01, -4.35, 18.58], [8.04, -7.87, 19.06], [0.0, -5.25, 20.52], [0.0, -2.72, 21.6], [-2.01, -6.23, 22.25], [-2.01, -3.69, 23.34], [8.04, -8.4, 24.8], [0.0, -4.6, 25.27], [0.0, -2.16, 26.29], [-2.01, -5.97, 27.55], [-2.01, -3.54, 28.57], [0.0, -7.06, 29.05], [0.0, -4.44, 30.51], [-0.02, -1.89, 31.55], [-2.03, -5.43, 32.25], [-2.04, -2.91, 33.35], [8.0, -7.64, 35.03], [0.04, -3.87, 35.1], [0.08, -1.55, 36.18], [-6.02, -7.68, 7.68], [2.01, -5.22, 8.53], [-8.03, -8.75, 9.12], [4.02, -6.03, 10.5], [4.02, -3.52, 11.59], [2.01, -7.03, 12.25], [2.01, -4.5, 13.35], [2.01, -1.88, 14.81], [4.02, -5.41, 15.28], [4.02, -2.97, 16.3], [2.01, -6.78, 17.56], [2.01, -4.35, 18.58], [-8.04, -7.87, 19.06], [4.02, -5.25, 20.52], [-6.03, -10.05, 21.6], [2.01, -6.23, 22.25], [2.01, -3.69, 23.34], [-8.04, -8.4, 24.8], [4.02, -4.6, 25.27], [-6.03, -9.49, 26.29], [2.01, -5.97, 27.55], [2.01, -3.54, 28.57], [4.02, -7.06, 29.05], [4.02, -4.44, 30.51], [-6.02, -9.22, 31.51], [2.01, -5.42, 32.23], [2.05, -2.89, 33.3], [-7.93, -7.61, 34.94], [4.02, -3.88, 35.19], [-5.99, -8.85, 36.27], [2.03, -7.68, 7.68], [0.0, -12.55, 8.53], [0.01, -8.75, 9.12], [-8.05, -6.03, 10.5], [2.01, -10.85, 11.59], [-0.0, -14.36, 12.25], [-0.0, -11.83, 13.35], [-0.0, -9.21, 14.81], [2.01, -12.73, 15.28], [2.01, -10.3, 16.3], [-0.0, -14.11, 17.56], [0.0, -11.68, 18.58], [0.0, -7.87, 19.06], [2.01, -12.58, 20.52], [2.01, -10.05, 21.6], [0.0, -13.55, 22.25], [-0.0, -11.02, 23.34], [-0.0, -8.4, 24.8], [2.01, -11.92, 25.27], [2.01, -9.49, 26.29], [-0.0, -13.3, 27.55], [0.0, -10.87, 28.57], [-8.04, -7.06, 29.05], [2.01, -11.77, 30.51], [1.99, -9.26, 31.6], [0.01, -12.82, 32.23], [0.0, -10.34, 33.35], [-0.04, -7.68, 34.8], [2.0, -11.17, 35.32], [1.98, -8.76, 36.23], [-2.0, -7.68, 7.68], [6.04, -5.22, 8.53], [-4.01, -8.75, 9.12], [8.04, -6.03, 10.5], [-2.01, -10.85, 11.59], [6.03, -7.03, 12.25], [6.03, -4.5, 13.35], [-4.02, -9.21, 14.81], [-2.01, -12.73, 15.28], [-2.01, -10.3, 16.3], [6.03, -6.78, 17.56], [-4.02, -11.68, 18.58], [-4.02, -7.87, 19.06], [-2.01, -12.58, 20.52], [-2.01, -10.05, 21.6], [6.03, -6.23, 22.25], [-4.02, -11.02, 23.34], [-4.02, -8.4, 24.8], [-2.01, -11.92, 25.27], [-2.01, -9.49, 26.29], [6.03, -5.97, 27.55], [-4.02, -10.87, 28.57], [8.04, -7.06, 29.05], [-2.01, -11.77, 30.51], [-1.98, -9.25, 31.6], [6.03, -5.42, 32.26], [-4.0, -10.25, 33.36], [-3.96, -7.61, 35.08], [-2.06, -11.24, 35.17], [-1.9, -8.9, 36.28], [-0.27, -3.73, 59.52], [4.53, -8.75, 57.91], [-0.39, -8.63, 58.01], [3.61, -5.92, 58.36], [-4.35, -4.06, 58.46], [-0.43, -5.63, 57.47], [2.02, -2.18, 56.96], [-2.92, -4.89, 56.01], [2.16, -5.1, 55.95], [-1.82, -2.13, 55.76], [-3.95, -7.7, 55.88], [2.15, -7.81, 54.73], [4.66, -4.14, 54.6], [-0.36, -8.59, 53.46], [4.66, -8.59, 53.46], [-1.47, -5.76, 53.46], [0.75, -4.1, 53.46], [4.67, -5.75, 52.34], [7.18, -9.41, 52.12], [2.15, -4.93, 51.0], [-2.87, -4.93, 51.0], [-6.79, -9.42, 51.01], [1.03, -7.77, 51.0], [-2.89, -7.77, 49.89], [-0.36, -4.11, 49.66], [4.66, -8.59, 48.55], [-0.37, -8.59, 48.55], [3.55, -5.76, 48.55], [-4.28, -4.1, 48.55], [-0.36, -5.75, 47.43], [2.15, -2.09, 47.21], [-2.88, -4.93, 46.09], [2.15, -4.93, 46.09], [-1.76, -2.09, 46.1], [-3.99, -7.77, 46.09], [2.14, -7.77, 44.98], [4.66, -4.11, 44.75], [-0.36, -8.59, 43.64], [4.66, -8.59, 43.64], [-1.47, -5.76, 43.64], [0.75, -4.1, 43.64], [4.67, -5.72, 42.5], [7.16, -9.37, 42.38], [2.17, -4.96, 41.11], [-2.88, -4.79, 41.26], [-6.82, -9.48, 41.2], [1.07, -7.75, 41.29], [-2.87, -7.69, 40.16], [-0.33, -4.17, 39.77], [4.9, -8.41, 39.0], [-0.47, -8.57, 39.03], [3.65, -5.78, 38.69], [-4.33, -4.01, 38.93], [-0.34, -6.08, 37.7], [-0.27, -11.06, 59.52], [-5.52, -8.75, 57.91], [-0.39, -1.31, 58.01], [-6.44, -5.92, 58.36], [-4.35, -11.39, 58.46], [-0.43, -12.96, 57.47], [2.02, -9.51, 56.96], [-2.92, -12.22, 56.01], [2.16, -12.43, 55.95], [-1.82, -9.46, 55.76], [6.1, -7.7, 55.88], [-7.9, -7.81, 54.73], [-5.4, -4.14, 54.6], [-0.36, -1.27, 53.46], [-5.39, -8.59, 53.46], [-1.47, -13.09, 53.46], [0.75, -11.42, 53.46], [-5.39, -5.75, 52.34], [-2.88, -9.41, 52.12], [2.15, -12.25, 51.0], [-2.87, -12.26, 51.0], [3.27, -9.42, 51.01], [-9.02, -7.77, 51.0], [7.17, -7.77, 49.89], [-0.36, -11.44, 49.66], [-5.39, -8.59, 48.55], [-0.37, -1.27, 48.55], [-6.5, -5.76, 48.55], [-4.28, -11.42, 48.55], [-0.36, -13.08, 47.43], [2.15, -9.41, 47.21], [-2.88, -12.25, 46.09], [2.15, -12.26, 46.09], [-1.76, -9.42, 46.1], [6.06, -7.77, 46.09], [-7.91, -7.77, 44.98], [-5.39, -4.11, 44.75], [-0.36, -1.27, 43.64], [-5.39, -8.59, 43.64], [-1.47, -13.09, 43.64], [0.75, -11.42, 43.64], [-5.4, -5.75, 42.53], [-2.9, -9.37, 42.38], [2.19, -12.25, 41.11], [-2.87, -12.1, 41.19], [3.28, -9.45, 41.11], [-8.99, -7.74, 41.25], [7.39, -7.68, 40.12], [-0.31, -11.41, 39.76], [-5.35, -8.49, 39.03], [-0.3, -1.3, 38.96], [-6.46, -5.77, 38.68], [-4.3, -11.29, 38.79], [-0.8, -13.31, 37.77]], "relaxed_positions_A": [[6.05, -7.68, 7.68], [-6.03, -5.22, 8.53], [4.04, -8.75, 9.12], [-4.03, -6.03, 10.5], [-4.02, -3.52, 11.59], [-6.03, -7.03, 12.25], [-6.03, -4.5, 13.35], [4.02, -9.21, 14.81], [-4.02, -5.41, 15.28], [-4.02, -2.97, 16.3], [-6.03, -6.78, 17.56], [4.02, -11.68, 18.58], [4.02, -7.87, 19.06], [-4.02, -5.25, 20.52], [6.03, -10.05, 21.6], [-6.03, -6.23, 22.25], [4.02, -11.02, 23.34], [4.02, -8.4, 24.8], [-4.02, -4.6, 25.27], [6.03, -9.49, 26.29], [-6.03, -5.97, 27.55], [4.02, -10.87, 28.57], [-4.02, -7.06, 29.05], [-4.02, -4.44, 30.51], [6.01, -9.26, 31.65], [-6.02, -5.49, 32.2], [4.02, -10.36, 33.36], [4.01, -7.68, 34.69], [-4.03, -3.88, 35.24], [5.92, -8.78, 36.18], [0.01, -0.35, 7.68], [-2.01, -5.22, 8.53], [8.06, -8.75, 9.12], [-0.0, -6.03, 10.5], [0.0, -3.52, 11.59], [-2.01, -7.03, 12.25], [-2.01, -4.5, 13.35], [-2.01, -1.88, 14.81], [0.0, -5.41, 15.28], [0.0, -2.97, 16.3], [-2.01, -6.78, 17.56], [-2.01, -4.35, 18.58], [8.04, -7.87, 19.06], [0.0, -5.25, 20.52], [0.0, -2.72, 21.6], [-2.01, -6.23, 22.25], [-2.01, -3.69, 23.34], [8.04, -8.4, 24.8], [0.0, -4.6, 25.27], [0.0, -2.16, 26.29], [-2.01, -5.97, 27.55], [-2.01, -3.54, 28.57], [0.0, -7.06, 29.05], [0.0, -4.44, 30.51], [0.0, -1.93, 31.59], [-2.03, -5.45, 32.23], [-2.04, -2.98, 33.34], [8.0, -7.68, 34.88], [0.03, -3.92, 35.17], [0.05, -1.57, 36.14], [-6.02, -7.68, 7.68], [2.01, -5.22, 8.53], [-8.03, -8.75, 9.12], [4.02, -6.03, 10.5], [4.02, -3.52, 11.59], [2.01, -7.03, 12.25], [2.01, -4.5, 13.35], [2.01, -1.88, 14.81], [4.02, -5.41, 15.28], [4.02, -2.97, 16.3], [2.01, -6.78, 17.56], [2.01, -4.35, 18.58], [-8.04, -7.87, 19.06], [4.02, -5.25, 20.52], [-6.03, -10.05, 21.6], [2.01, -6.23, 22.25], [2.01, -3.69, 23.34], [-8.04, -8.4, 24.8], [4.02, -4.6, 25.27], [-6.03, -9.49, 26.29], [2.01, -5.97, 27.55], [2.01, -3.54, 28.57], [4.02, -7.06, 29.05], [4.02, -4.44, 30.51], [-6.03, -9.25, 31.6], [2.02, -5.45, 32.21], [2.06, -2.96, 33.32], [-7.91, -7.66, 34.88], [4.01, -3.96, 35.21], [-6.02, -8.92, 36.27], [2.03, -7.68, 7.68], [0.0, -12.55, 8.53], [0.01, -8.75, 9.12], [-8.05, -6.03, 10.5], [2.01, -10.85, 11.59], [-0.0, -14.36, 12.25], [0.0, -11.83, 13.35], [0.0, -9.21, 14.81], [2.01, -12.73, 15.28], [2.01, -10.3, 16.3], [0.0, -14.11, 17.56], [0.0, -11.68, 18.58], [0.0, -7.87, 19.06], [2.01, -12.58, 20.52], [2.01, -10.05, 21.6], [0.0, -13.55, 22.25], [0.0, -11.02, 23.34], [0.0, -8.4, 24.8], [2.01, -11.92, 25.27], [2.01, -9.49, 26.29], [0.0, -13.3, 27.55], [0.0, -10.87, 28.57], [-8.04, -7.06, 29.05], [2.01, -11.77, 30.51], [1.99, -9.28, 31.64], [0.01, -12.83, 32.21], [0.01, -10.38, 33.36], [-0.04, -7.73, 34.74], [2.0, -11.19, 35.34], [2.01, -8.75, 36.19], [-2.0, -7.68, 7.68], [6.04, -5.22, 8.53], [-4.01, -8.75, 9.12], [8.04, -6.03, 10.5], [-2.01, -10.85, 11.59], [6.03, -7.03, 12.25], [6.03, -4.5, 13.35], [-4.02, -9.21, 14.81], [-2.01, -12.73, 15.28], [-2.01, -10.3, 16.3], [6.03, -6.78, 17.56], [-4.02, -11.68, 18.58], [-4.02, -7.87, 19.06], [-2.01, -12.58, 20.52], [-2.01, -10.05, 21.6], [6.03, -6.23, 22.25], [-4.02, -11.02, 23.34], [-4.02, -8.4, 24.8], [-2.01, -11.92, 25.27], [-2.01, -9.49, 26.29], [6.03, -5.97, 27.55], [-4.02, -10.87, 28.57], [8.04, -7.06, 29.05], [-2.01, -11.77, 30.51], [-1.99, -9.27, 31.65], [6.04, -5.45, 32.23], [-3.99, -10.33, 33.38], [-3.98, -7.69, 35.04], [-2.05, -11.29, 35.18], [-1.91, -8.93, 36.26], [-0.27, -3.73, 59.54], [4.53, -8.75, 57.93], [-0.39, -8.64, 58.03], [3.61, -5.93, 58.38], [-4.35, -4.06, 58.48], [-0.43, -5.63, 57.49], [2.02, -2.18, 56.98], [-2.92, -4.89, 56.04], [2.17, -5.1, 55.98], [-1.81, -2.13, 55.79], [-3.95, -7.7, 55.9], [2.15, -7.81, 54.75], [4.66, -4.14, 54.62], [-0.36, -8.6, 53.48], [4.66, -8.6, 53.49], [-1.47, -5.76, 53.48], [0.75, -4.1, 53.49], [4.67, -5.76, 52.37], [7.18, -9.41, 52.14], [2.15, -4.93, 51.03], [-2.87, -4.93, 51.03], [-6.78, -9.42, 51.03], [1.04, -7.77, 51.03], [-2.88, -7.77, 49.91], [-0.36, -4.11, 49.69], [4.66, -8.6, 48.57], [-0.37, -8.6, 48.58], [3.56, -5.76, 48.57], [-4.27, -4.1, 48.57], [-0.36, -5.76, 47.46], [2.15, -2.09, 47.23], [-2.87, -4.93, 46.12], [2.16, -4.93, 46.12], [-1.76, -2.1, 46.12], [-3.99, -7.77, 46.12], [2.14, -7.77, 45.0], [4.66, -4.11, 44.78], [-0.36, -8.6, 43.66], [4.66, -8.6, 43.67], [-1.47, -5.76, 43.66], [0.75, -4.1, 43.66], [4.66, -5.73, 42.52], [7.17, -9.37, 42.38], [2.17, -4.97, 41.12], [-2.88, -4.79, 41.27], [-6.81, -9.47, 41.2], [1.06, -7.76, 41.28], [-2.86, -7.7, 40.15], [-0.33, -4.17, 39.76], [4.86, -8.42, 39.04], [-0.46, -8.6, 39.02], [3.63, -5.78, 38.65], [-4.34, -4.01, 38.9], [-0.41, -6.07, 37.7], [-0.27, -11.06, 59.54], [-5.52, -8.75, 57.93], [-0.39, -1.31, 58.03], [-6.44, -5.93, 58.38], [-4.35, -11.39, 58.48], [-0.43, -12.96, 57.49], [2.02, -9.51, 56.98], [-2.92, -12.22, 56.04], [2.17, -12.43, 55.98], [-1.81, -9.46, 55.79], [6.1, -7.7, 55.9], [-7.9, -7.81, 54.75], [-5.4, -4.14, 54.62], [-0.36, -1.27, 53.48], [-5.39, -8.6, 53.49], [-1.47, -13.09, 53.48], [0.75, -11.43, 53.49], [-5.38, -5.76, 52.37], [-2.87, -9.41, 52.14], [2.15, -12.26, 51.03], [-2.87, -12.26, 51.03], [3.27, -9.42, 51.03], [-9.02, -7.77, 51.03], [7.17, -7.77, 49.91], [-0.36, -11.44, 49.69], [-5.39, -8.6, 48.57], [-0.37, -1.27, 48.58], [-6.5, -5.76, 48.57], [-4.27, -11.43, 48.57], [-0.36, -13.08, 47.46], [2.15, -9.41, 47.23], [-2.87, -12.26, 46.12], [2.16, -12.26, 46.12], [-1.76, -9.42, 46.12], [6.06, -7.77, 46.12], [-7.91, -7.77, 45.0], [-5.39, -4.11, 44.78], [-0.36, -1.27, 43.66], [-5.39, -8.6, 43.67], [-1.47, -13.09, 43.66], [0.75, -11.43, 43.66], [-5.4, -5.75, 42.55], [-2.9, -9.37, 42.38], [2.21, -12.27, 41.13], [-2.88, -12.11, 41.2], [3.27, -9.44, 41.14], [-8.99, -7.76, 41.25], [7.36, -7.71, 40.11], [-0.3, -11.42, 39.77], [-5.35, -8.47, 39.04], [-0.31, -1.28, 38.94], [-6.48, -5.75, 38.66], [-4.29, -11.31, 38.76], [-0.7, -13.28, 37.75]], "largest_force_eV_per_A": 0.024}, "notes_on_the_results": {"warnings": ["MgTe₂'s bare levels, and so the dipole, are those of its partly filled plane, and may be far from a real surface's. So may the line-up, where the crystals hardly bond."]}, "run_times": ["structure search with the learned potential PET-MAD and D3 (258 atoms): 500 s on 16 vCPUs (AMD EPYC).", "r²SCAN+rVV10 potentials and edges of a bulk crystal in our DFT code, 2 runs (10 to 12 atoms): 6 s each on 16 vCPUs (AMD EPYC).", "HSE06 band edges of a bulk crystal in our DFT code, 2 runs (10 to 12 atoms): 18 to 19 s each on 16 vCPUs (AMD EPYC).", "r²SCAN+rVV10 relaxation of a slab in our DFT code (258 atoms): 630 s on 60 vCPUs (Intel Xeon).", "r²SCAN+rVV10 single point of a slab in our DFT code (258 atoms): 185 s on 60 vCPUs (Intel Xeon).", "r²SCAN+rVV10 relaxation of a slab in our DFT code, 2 runs (108 to 150 atoms): 154 to 442 s each on 16 vCPUs (AMD EPYC).", "r²SCAN+rVV10 single point of a slab in our DFT code, 2 runs (108 to 150 atoms): 101 to 250 s each on 16 vCPUs (AMD EPYC).", "r²SCAN+rVV10 relaxation of a slab in our DFT code, with no result as it stopped with an error, 2 runs: 219 to 244 s each on 16 vCPUs (AMD EPYC).", "r²SCAN+rVV10 single point of a slab in our DFT code, with no result as it stopped with an error, 2 runs: 229 to 729 s each on 16 vCPUs (AMD EPYC, Intel Xeon)."]}